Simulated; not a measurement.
{"property": "nucleation of a metal on a surface: a small cluster, flat against heaped", "metal": "Pd", "atoms": 4, "substrate": "bare AlN(10-10)", "series": ["Pd clusters on bare AlN(10-10), by the number of atoms", "Clusters of 4 atoms on bare AlN(10-10), by the metal", "Clusters of 4 Pd atoms, by the substrate"], "slab": "The slab was cut from the bulk crystal, with 4 bilayers and a bare, relaxed back. The lowest 2 are held. Its cell has 96 atoms.", "method": "Plane-wave PAW DFT, with a dipole correction, a 2×2 k-mesh and 0.03 eV of Gaussian smearing, from which the energies are extrapolated to none. r²SCAN+rVV10 (cutoff 510 eV) chose the structures. PBEsol (510 eV) and rev-vdW-DF2 (510 eV) relaxed those again wherever they give a value, with no wider search. All are on r²SCAN+rVV10's lattice. HSE06+D3(BJ) (510 eV) gives single points on r²SCAN+rVV10's structures. In the DFT code each final energy had a search for lower electronic states with collinear spins, which doesn't try every magnetic order. There is no spin–orbit, zero-point or thermal term, and no vibrations were calculated. The free atom is in each method's lowest state, which needn't be the real atom's.", "search": "The learned potentials PET-MAD-S v1.6.0 and PET-OMat-S v1.0.0 (with D3) and a third one relaxed 450 random, grown and altered starts, and any that split or came within 4.3 Å of its periodic image was dropped. r²SCAN+rVV10 at 450 eV on a 1×1 k-mesh shifted off Γ began to relax 19 of their low structures, and went on with 6, of which 4 had the full settings. A potential also chose some of the relaxations' steps, but every structure here ends on DFT's own forces (at most 0.06 eV/Å, or 0.08 in the other relaxed methods).", "definitions": "A cluster is heaped if an atom sits on top of others, or stands over 1.2 Å above one and clearly further from the slab, so an upright one counts. Any other is called flat, and can be tilted, puckered or even three-dimensional. Either may be a saddle. One under which a bond of the slab has parted counts apart, as reacted. Reactions, alloying and defects weren't searched for. But for their difference, the energies are of the lower of flat and heaped, and a positive binding is a gain.", "known_errors": "This method missed our own marks against measurements. In r²SCAN+rVV10, dimers' binding on metals had a median error of 47% (0.09 eV; always guessing the measured median gives 34%), too strong in 6 of 14, with the right sign in 10 of 11 changes over 0.1 eV. Lone atoms' binding, nearly all on metals, had a median error of 26% (0.53 eV; always guessing the measured median gives 15%), too strong in 21 of 26, with the right sign in 48 of 62 changes over 0.1 eV. Whether the flat cluster of six is the lower gave the observed wetting in 50 of 59 pairs, and wrongly said 'wets' in 9 and 'does not wet' in 0, while guessing that metals alone are wetted gets 50. No nitride, silica or passivated face was among these. A search of twice the effort from another seed, on 25 random pairs of this sort, ended over 0.1 eV lower for 8 of 129 structures and as much higher for 1 (by at most 1.2 eV, or 11% of that one's binding against free atoms). It found 6 forms that the first hadn't, and missed 3. With a denser mesh (and a metal one layer thicker) or a wider sheet, the binding per atom of 12 clusters of four against free atoms moved by at most 0.09 eV (2%). Heaped less flat moved by at most 0.11 eV (10% of its mean size), but for one case whose new search missed the lowest heap, by 2.0 eV.", "doubts": ["Bulk Pd is magnetic in r²SCAN+rVV10, which the real metal isn't."], "energies_eV": {"heaped less flat, for the whole cluster (positive if flat is lower)": {"r²SCAN+rVV10": 0.16, "PBEsol": 0.06, "rev-vdW-DF2": 0.2, "HSE06+D3(BJ)": 0.37}, "binding per atom, against lone adatoms": {"r²SCAN+rVV10": 0.41, "PBEsol": 0.4, "rev-vdW-DF2": 0.33, "HSE06+D3(BJ)": 0.27}, "binding of the last atom, against a lone adatom": {"r²SCAN+rVV10": 0.7, "PBEsol": 0.68, "rev-vdW-DF2": 0.65}, "energy per atom over the bulk metal": {"r²SCAN+rVV10": 0.98, "PBEsol": 0.98, "rev-vdW-DF2": 0.86}, "binding per atom, against free atoms": {"r²SCAN+rVV10": 3.46, "PBEsol": 3.46, "rev-vdW-DF2": 3.16, "HSE06+D3(BJ)": 3.0}, "binding against two clusters, of 2 and 2 atoms": {"r²SCAN+rVV10": 0.87, "PBEsol": 0.77, "rev-vdW-DF2": 0.62, "HSE06+D3(BJ)": 0.63}}, "agreement_on_the_sign": {"heaped less flat, for the whole cluster (positive if flat is lower)": "all 4 methods agree", "binding per atom, against lone adatoms": "all 4 methods agree"}, "structures_in_r²SCAN+rVV10": {"surface_cell_ang": [[10.56, 0.0], [-4.69, 8.77]], "flat": {"shape": "planar", "raised_atoms": 0, "distances_between_neighbours_ang": [2.58, 2.71, 2.75, 2.86], "each_atom's_nearest_in_the_slab_ang": ["N 2.12", "Al 2.50, Al 2.54, N 2.85", "N 2.12", "N 2.02"], "heights_over_the_clean_slab's_highest_atom_but_H_ang": [1.72, 2.01, 1.71, 1.68], "largest_move_of_a_slab_atom_but_H_ang": 0.31, "bader_charge_e": -1.02, "atoms'_Hirshfeld_moments_muB": [0.7, 0.2, 0.7, 0.0], "moment_of_the_cell_muB": 2.0, "highest_filled_and_lowest_empty_level_on_the_mesh_from_the_vacuum_eV": [-4.74, -4.09], "binding_within_the_cluster_lifted_off_and_frozen_eV": 4.93, "binding_of_that_frozen_cluster_to_the_slab_eV": 8.9, "distance_to_its_periodic_image_ang": 5.1, "atoms_from_its_middle_ang": ["Pd 1.66 -1.16 -0.06", "Pd -0.61 0.34 0.23", "Pd -0.63 -2.35 -0.07", "Pd -0.42 3.17 -0.10"], "nearest_slab_atoms_ang": ["N 0.12 2.27 -1.83", "N -0.26 -3.60 -1.74", "N 2.49 -2.20 -1.71", "Al 0.93 0.57 -1.72", "Al -1.68 -0.79 -1.77", "Al -1.31 4.93 -1.74", "N -2.59 0.78 -1.77", "Al 0.84 -2.32 -2.60", "Al -1.56 2.02 -2.60", "Al 1.25 3.54 -2.57", "Al 3.57 -0.88 -2.53", "Al -1.94 -3.80 -2.55", "N -0.06 -0.67 -2.73", "N -2.43 3.72 -2.65", "N 0.32 5.19 -2.63", "N 2.63 0.78 -2.58", "N -2.79 -2.11 -2.60"]}, "heaped": {"shape": "three-dimensional", "raised_atoms": 1, "distances_between_neighbours_ang": [2.5, 2.54, 2.55, 2.64, 2.9, 3.25], "each_atom's_nearest_in_the_slab_ang": ["N 2.15, Al 2.46", "N 2.24, Al 2.48", "Al 3.80", "N 2.31, Al 2.44, N 2.52, Al 2.58"], "heights_over_the_clean_slab's_highest_atom_but_H_ang": [1.7, 1.77, 3.62, 1.72], "largest_move_of_a_slab_atom_but_H_ang": 0.28, "bader_charge_e": -0.67, "atoms'_Hirshfeld_moments_muB": [0.4, 0.4, 0.4, 0.5], "moment_of_the_cell_muB": 2.0, "highest_filled_and_lowest_empty_level_on_the_mesh_from_the_vacuum_eV": [-4.8, -3.97], "binding_within_the_cluster_lifted_off_and_frozen_eV": 7.06, "binding_of_that_frozen_cluster_to_the_slab_eV": 6.61, "distance_to_its_periodic_image_ang": 7.3, "atoms_from_its_middle_ang": ["Pd 1.64 -0.34 -0.50", "Pd -0.66 -1.42 -0.43", "Pd 0.09 0.31 1.42", "Pd -1.07 1.45 -0.48"], "nearest_slab_atoms_ang": ["N 2.43 -1.40 -2.19", "N -0.34 -2.83 -2.14", "N -2.62 1.52 -2.20", "Al -1.74 -0.10 -2.24", "Al 0.88 1.31 -2.16", "N 0.04 2.95 -2.18", "Al -1.57 2.76 -3.03", "Al 0.75 -1.57 -3.02", "Al 3.52 -0.11 -2.98", "N -0.12 0.07 -3.18", "N 2.59 1.53 -3.02", "Al -2.01 -3.07 -2.96"]}}, "states_in_HSE06+D3(BJ)": {"flat": {"moment_of_the_cell_muB": 2.0, "highest_filled_and_lowest_empty_level_on_the_mesh_from_the_vacuum_eV": [-4.94, -3.58]}, "heaped": {"moment_of_the_cell_muB": 2.0, "highest_filled_and_lowest_empty_level_on_the_mesh_from_the_vacuum_eV": [-5.3, -3.42]}, "clean slab": {"band_edges_from_the_vacuum_on_a_2x2_mesh_through_Gamma_eV": [-6.3, -2.43]}, "D3's_part_of_heaped_less_flat_which_can_jump_with_coordination_eV": 0.22}, "lone_adatom": {"binding_against_the_free_atom_eV": {"r²SCAN+rVV10": 3.05, "PBEsol": 3.06, "rev-vdW-DF2": 2.83, "HSE06+D3(BJ)": 2.73}, "in_r²SCAN+rVV10": {"each_atom's_nearest_in_the_slab_ang": ["N 2.07"], "heights_over_the_clean_slab's_highest_atom_but_H_ang": [1.66], "largest_move_of_a_slab_atom_but_H_ang": 0.22, "bader_charge_e": -0.26, "atoms'_Hirshfeld_moments_muB": [0.0], "moment_of_the_cell_muB": 0.0, "highest_filled_and_lowest_empty_level_on_the_mesh_from_the_vacuum_eV": [-4.93, -3.07]}}, "free_atom's_unpaired_electrons": {"r²SCAN+rVV10": 0.0, "PBEsol": 0.0, "rev-vdW-DF2": 0.0, "HSE06+D3(BJ)": 0.0}, "bulk_metal_cohesive_energy_eV": {"r²SCAN+rVV10": 4.44, "PBEsol": 4.44, "rev-vdW-DF2": 4.02}, "clean_slab_in_r²SCAN+rVV10": {"band_edges_from_the_vacuum_on_a_2x2_mesh_through_Gamma_eV": [-5.83, -2.68]}, "other_runs": "Those of the lone adatom, the clean slab and the other references are in this pair's record of two atoms, and each smaller cluster's in its own.", "run_times": ["relaxations with a learned potential, and not DFT, 5 runs (100 atoms): 1 to 18 s each on one shared H100.", "search for a cluster's structures on the learned potential PET-MAD-S v1.6.0 (100 atoms): 481 s on 8 vCPUs (AMD EPYC).", "search for a cluster's structures on the learned potential PET-OMat-S v1.0.0 (100 atoms): 312 s on 8 vCPUs (Intel Xeon).", "r²SCAN+rVV10 points of a first look at a cluster, in the DFT code, 8 runs (100 atoms): 69 to 232 s each on 8 vCPUs (AMD EPYC, AMD EPYC 9755, Intel Xeon).", "r²SCAN+rVV10 points of a first look at a cluster (first steps chosen on PET-OMat-S v1.0.0, corrected to them), in the DFT code, 6 runs (100 atoms): 76 to 150 s each on 8 vCPUs (AMD EPYC 9755, Intel Xeon).", "r²SCAN+rVV10 points of a first look at a cluster (first steps chosen on PET-MAD-S v1.6.0, corrected to them), in the DFT code, 5 runs (100 atoms): 72 to 140 s each on 8 vCPUs (AMD EPYC, AMD EPYC 9755).", "r²SCAN+rVV10 points that relax a cluster (first steps chosen on PET-OMat-S v1.0.0, corrected to them), in the DFT code (100 atoms): 47 s on 8 vCPUs (AMD EPYC 9755).", "r²SCAN+rVV10 points that relax a cluster, in the DFT code, 3 runs (100 atoms): 36 to 182 s each on 8 vCPUs (AMD EPYC, Intel Xeon).", "r²SCAN+rVV10 points that relax a cluster (first steps chosen on PET-MAD-S v1.6.0, corrected to them), in the DFT code, 2 runs (100 atoms): 44 to 47 s each on 8 vCPUs (AMD EPYC).", "r²SCAN+rVV10 points that relax a cluster, with the search for lower states (first steps chosen on PET-OMat-S v1.0.0, corrected to them), in the DFT code (100 atoms): 521 s on 16 vCPUs (Intel Xeon).", "r²SCAN+rVV10 points that relax a cluster, with the search for lower states, in the DFT code, 2 runs (100 atoms): 371 to 461 s each on 16 vCPUs (AMD EPYC, AMD EPYC 9755).", "r²SCAN+rVV10 points that relax a cluster, with the search for lower states (first steps chosen on PET-MAD-S v1.6.0, corrected to them), in the DFT code (100 atoms): 389 s on 16 vCPUs (AMD EPYC 9755).", "PBEsol points that relax a cluster, with the search for lower states (first steps chosen on PET-OMat-S v1.0.0, corrected to them), in the DFT code (100 atoms): 251 s on 16 vCPUs (AMD EPYC 9755).", "rev-vdW-DF2 points that relax a cluster, with the search for lower states (first steps chosen on PET-OMat-S v1.0.0, corrected to them), in the DFT code (100 atoms): 588 s on 16 vCPUs (Intel Xeon).", "HSE06+D3(BJ) single point of a cluster on its slab, with the search for lower states, in the DFT code, 2 runs (100 atoms): 816 to 862 s each on 32 vCPUs (AMD EPYC 9755, Intel Xeon).", "r²SCAN+rVV10 single points of a cluster lifted off its slab, with the search for lower states, in the DFT code, 2 runs (4 atoms): 221 to 504 s each on 8 vCPUs (Intel Xeon).", "PBEsol points that relax a cluster, with the search for lower states (first steps chosen on PET-MAD-S v1.6.0, corrected to them), in the DFT code (100 atoms): 115 s on 16 vCPUs (AMD EPYC).", "rev-vdW-DF2 points that relax a cluster, with the search for lower states (first steps chosen on PET-MAD-S v1.6.0, corrected to them), in the DFT code (100 atoms): 202 s on 16 vCPUs (Intel Xeon)."]}